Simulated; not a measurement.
{"material": "amorphous Si₅₅Al₄₅ oxide", "family": "silicate, aluminate and oxynitride glasses", "design": {"Al": 45, "Mg": 0, "Sr": 0, "La": 0, "Y": 0, "Sc": 0, "Ta": 0, "Ti": 0, "nitrogen": 0}, "nominal_atomic_percent": {"Si": 19.82, "Al": 16.22, "O": 63.96}, "method": "One small cell of this glass, which a learned potential quenched from the melt. r²SCAN in the DFT code relaxed the atoms without spin, in a cell whose volume the potential had set, and HSE06 was run on the result. A gap lies between a cell's highest filled and lowest empty levels at Γ, so tail and defect states count. The formation energy is from the elements' crystals and O₂ and N₂ molecules, with no correction. The quench is many orders of magnitude faster than any real melt's, and the glass has no hydrogen or pores, so a deposited film may be denser or lighter. This composition may crystallise or unmix when it is really melted.", "check_against_measurements": "None of these values has been checked against measurements.", "atoms_in_the_cell": {"Al": 12, "O": 50, "Si": 16}, "shows_crystalline_order": false, "formation_energy_ev_per_atom": -2.97, "r2scan_gap_ev": 4.904, "hse06_gap_ev": 6.016, "relaxation": {"converged": true, "steps": 7, "energy_change_ev": -0.082, "largest_force_left_ev_per_angstrom": 0.027}, "structure_from_the_learned_potential": {"cubic_cell_side_angstrom": 10.269, "positions_angstrom": {"Al": [[5.991, 4.195, 2.237], [4.703, 2.747, 4.601], [6.733, 0.516, 6.133], [1.87, 10.061, 0.745], [8.124, 2.752, 0.939], [0.377, 9.306, 3.31], [7.531, 5.097, 8.07], [2.949, 4.944, 6.335], [9.015, 8.767, 1.239], [4.819, 10.186, 1.943], [3.777, 7.92, 5.672], [5.466, 3.275, 7.194]], "O": [[6.501, 8.394, 2.714], [8.519, 4.423, 4.908], [4.243, 3.253, 2.833], [6.367, 3.246, 3.757], [8.392, 5.149, 9.543], [1.911, 3.294, 1.893], [8.882, 9.038, 3.132], [10.239, 6.411, 5.285], [8.242, 6.121, 6.911], [0.97, 0.308, 4.268], [5.696, 0.788, 3.257], [6.055, 3.082, 0.856], [8.226, 9.514, 10.173], [3.149, 9.556, 5.501], [7.338, 3.489, 7.053], [9.639, 0.868, 8.651], [5.765, 5.165, 8.087], [7.926, 4.454, 1.668], [1.84, 1.366, 6.53], [7.842, 6.953, 4.422], [7.075, 9.433, 5.128], [9.729, 2.614, 0.338], [7.275, 0.16, 7.723], [3.214, 5.377, 7.975], [2.568, 6.511, 5.481], [5.492, 5.841, 2.323], [0.382, 9.529, 1.543], [5.076, 2.467, 8.683], [0.899, 3.001, 8.398], [5.454, 1.774, 5.99], [2.465, 8.568, 0.097], [7.772, 1.705, 5.022], [1.601, 3.964, 6.021], [1.608, 1.102, 10.0], [3.05, 1.797, 4.266], [1.471, 5.282, 3.414], [5.217, 0.549, 0.381], [2.661, 6.011, 1.205], [4.411, 4.009, 5.867], [8.767, 7.067, 1.141], [4.276, 8.22, 1.78], [3.086, 0.715, 1.962], [9.738, 2.513, 6.295], [1.316, 7.903, 3.608], [4.71, 7.476, 4.306], [4.476, 6.871, 9.768], [7.404, 1.696, 9.771], [8.063, 1.683, 2.331], [4.57, 7.466, 7.155], [0.179, 5.127, 1.065]], "Si": [[5.255, 7.316, 2.844], [3.375, 7.354, 0.58], [1.299, 6.53, 4.408], [8.155, 0.373, 9.041], [8.879, 5.513, 0.784], [8.361, 3.097, 5.796], [4.516, 6.274, 8.245], [0.985, 2.732, 6.814], [7.568, 8.476, 3.966], [8.699, 5.99, 5.397], [7.008, 1.74, 3.492], [5.748, 1.916, 10.012], [1.568, 4.936, 1.832], [2.96, 2.281, 2.611], [2.253, 0.573, 5.187], [0.341, 1.915, 9.484]]}}, "structure_relaxed_by_dft": {"cubic_cell_side_angstrom": 10.269, "positions_angstrom": {"Al": [[6.034, 4.217, 2.227], [4.688, 2.75, 4.609], [6.725, 0.51, 6.129], [1.847, 10.064, 0.724], [8.147, 2.747, 0.937], [0.379, 9.304, 3.299], [7.534, 5.105, 8.07], [2.925, 4.948, 6.347], [8.997, 8.752, 1.222], [4.806, 10.202, 1.927], [3.773, 7.92, 5.678], [5.459, 3.275, 7.192]], "O": [[6.531, 8.378, 2.704], [8.567, 4.413, 4.915], [4.235, 3.258, 2.855], [6.375, 3.256, 3.753], [8.387, 5.095, 9.553], [1.916, 3.291, 1.883], [8.887, 9.005, 3.151], [10.225, 6.459, 5.24], [8.26, 6.12, 6.914], [0.947, 0.309, 4.271], [5.697, 0.787, 3.241], [6.055, 3.09, 0.868], [8.193, 9.518, 10.176], [3.151, 9.556, 5.482], [7.328, 3.485, 7.038], [9.648, 0.862, 8.679], [5.768, 5.176, 8.094], [7.949, 4.444, 1.691], [1.829, 1.36, 6.539], [7.802, 6.922, 4.43], [7.051, 9.407, 5.13], [9.756, 2.613, 0.361], [7.28, 0.184, 7.716], [3.211, 5.367, 7.984], [2.557, 6.516, 5.485], [5.5, 5.853, 2.317], [0.361, 9.534, 1.534], [5.092, 2.474, 8.688], [0.886, 3.006, 8.398], [5.431, 1.76, 5.988], [2.463, 8.566, 0.126], [7.765, 1.687, 5.009], [1.579, 3.959, 6.029], [1.631, 1.117, 9.987], [3.035, 1.802, 4.277], [1.481, 5.285, 3.409], [5.224, 0.564, 0.385], [2.669, 6.009, 1.2], [4.394, 4.008, 5.876], [8.745, 7.052, 1.135], [4.296, 8.229, 1.784], [3.077, 0.72, 1.969], [9.724, 2.484, 6.31], [1.354, 7.918, 3.584], [4.717, 7.488, 4.304], [4.47, 6.88, 9.764], [7.422, 1.718, 9.779], [8.066, 1.67, 2.326], [4.572, 7.456, 7.15], [0.192, 5.146, 1.054]], "Si": [[5.274, 7.329, 2.847], [3.38, 7.354, 0.585], [1.31, 6.55, 4.391], [8.156, 0.384, 9.043], [8.883, 5.499, 0.776], [8.36, 3.081, 5.794], [4.51, 6.272, 8.246], [0.974, 2.721, 6.82], [7.569, 8.453, 3.975], [8.701, 5.981, 5.4], [7.003, 1.754, 3.474], [5.767, 1.933, 10.014], [1.573, 4.937, 1.831], [2.958, 2.292, 2.623], [2.233, 0.569, 5.194], [0.351, 1.923, 9.487]]}}, "run_times": ["a learned potential's quench at 7 K/ps in LAMMPS, 4 melts to a run, 4 runs (397 to 402 atoms): 3,288 to 3,925 s each on 4 vCPUs (AMD EPYC).", "a learned potential's quench of 6 small cells in LAMMPS (78 atoms): 191 s on 4 vCPUs (Intel Xeon).", "r²SCAN relaxation, 6 runs (78 to 83 atoms): 31 to 54 s each on 16 vCPUs (AMD EPYC, Intel Xeon).", "r²SCAN single point, 6 runs (78 to 83 atoms): 5 to 22 s each on 16 vCPUs (AMD EPYC, Intel Xeon).", "HSE06 single point, 6 runs (78 to 83 atoms): 13 to 36 s each on 16 vCPUs (AMD EPYC, Intel Xeon)."]}